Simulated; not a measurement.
{"formula": "Zr3Mn3Ge2Si", "space_group": "P-62m", "property": "plasma frequency and Fermi velocity", "method": {"name": "r²SCAN", "program": "The DFT code and BoltzTraP2 26.3.1", "known_error": "In our tests on 28 metals, its plasma frequencies missed the measured ones by 13% in the median and were mostly too high, most of all in the magnets Fe and FeSn, at 1.7 and 2.6 times the measured."}, "notes": ["BoltzTraP2 interpolated the bands from 126 irreducible k-points. The sums over the Fermi surface are at 300 K, without spin–orbit coupling. The plasma frequency is Drude's, unscreened. All electrons are taken to have one mean free path λ, which isn't calculated. Correlations that make electrons heavier are left out.", "These are the figures of the magnetic order that is given, and can change much with that order.", "The remaining notes are on the crystal's structure and ground state.", "r²SCAN can give a metal moments that are too large, or that the real one lacks, and can choose the wrong order.", "r²SCAN's large moments on Mn made several metals' volumes over 5% too large in our tests."], "values": {"plasma_frequency_eV": 2.06, "rms_fermi_velocity_1e5_m_per_s": 2.57, "resistivity_times_mean_free_path_1e-16_ohm_m2": 34.3, "lowest_plasma_frequency_eV": 1.55, "highest_plasma_frequency_eV": 2.83, "resistivity_times_mean_free_path_along_best_axis_1e-16_ohm_m2": 19.5, "resistivity_times_mean_free_path_along_worst_axis_1e-16_ohm_m2": 55.0, "spin_polarisation_of_current_percent": 20}, "structure": {"cell": {"a": 6.766, "c": 3.806}, "sites": [["Zr", "3f", 0.4107, 0, 0], ["Mn", "3g", 0.762, 0, 0.5], ["Ge", "2d", "1/3", "2/3", 0.5], ["Si", "1a", 0, 0, 0]], "relaxed_in": "r²SCAN", "starting_structure": "a guess, made by putting other elements into another crystal's structure, and relaxing or resizing it with learned potentials"}, "ground_state": {"method": "r²SCAN", "program": "dft", "energy_above_hull_meV_per_atom": 0, "magnetic_order": "ferromagnetic"}, "notes_on_the_results": {"notes": ["The plasma frequency is 1.55 eV in the ab plane and 2.83 along c, with a root mean square of 2.06.", "The resistivity times λ is 55.0 × 10⁻¹⁶ Ω m² in the ab plane and 19.5 along c, with a harmonic mean of 34.3.", "The mean plasma frequency is 1.60 eV for the majority spin and 1.30 eV for the minority spin, which add in squares. In these sums the two spins have 0.30 and 0.11 states per eV and atom, with root-mean-square velocities of 2.33 and 3.14 × 10⁵ m/s. With one relaxation time, the current's spin polarisation is 20%, in favour of the majority spin."]}, "run_times": {"this_property": ["r²SCAN single point with band energies, 3 runs (9 atoms, 832 k-points, spin-polarised): from 21 s (bands at 56 k-points) to 36 s (bands at 320 k-points) on 16 vCPUs (AMD EPYC), summing to 80 s.", "BoltzTraP2, band interpolation and Boltzmann transport, 2 runs (9 atoms, 12 bands): 5 s (56 irreducible k-points) and 6 s (126 irreducible k-points) on 4 vCPUs (AMD EPYC).", "Together these used 22 vCPU-minutes."]}}